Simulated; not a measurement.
{"material": "Pm-3m MgAg(110) on P6₃/mmc MoSe₂(0001)", "family": "metals on semiconductors and insulators", "design": {"substrate": "MoSe2", "film": "MgAg", "fit": 1}, "method": "One abrupt interface between two stoichiometric slabs in vacuum, at 0 K, with the film strained to the substrate. Indices are on the axes of each space group's standard setting. Each crystal was relaxed beforehand in r²SCAN+rVV10 in VASP. The learned potential PET-MAD ranked its faces and endings, and with D3 chose the arrangement, and but for magnetic metals and some other magnets set the film's thinning and inner displacements and each slab's far face, which DFT holds as they are. r²SCAN+rVV10 in our DFT code (PAW, 480 eV, dipole correction) relaxed up to 6 Å on each side of the interface, and the same atoms of each slab alone, for up to three pairs of endings. The values are those of the pair with the highest work of separation less the cost of its two cuts, which is the potential's less what the bare slabs gain in DFT. Band edges are those of the unstrained bulk crystals in HSE06, plus any spin–orbit shift from r²SCAN in VASP, lined up by the atoms' potentials in each slab's middle, and followed to the interface along any field there.", "check_against_measurements": {"summary": "The barriers were compared with published measurements on 249 pairs, whatever face was measured and with a pair's two barriers related by its measured gap, and were 0.45 eV off for electrons and 0.53 for holes (root mean square), with the largest misses on wide gaps. Their differences between two substrates under one metal beat predicting none, though for electrons only narrowly without the gaps of over 5 eV, but those between two metals on one substrate didn't: they were 0.44 eV off against 0.38, though 70% of those measured at 0.2 eV or more had the right sign. The works were compared with those of 62 pairs, mostly from liquid drops on ceramics or glass and then raised by 28% (the median by which the solid metals' calculated surface energies exceed their liquids' measured surface tensions), and were 0.76 J/m² too high on average, most of all on nitrides, SiC and diamond, and their differences were worse than predicting none (1.04 against 0.54 J/m²). The dipole is unchecked. Where two metals' barriers were calculated to differ by 0.65 eV or more, the measured difference was typically a third of that, so a ranking of metals is the calculation's, and may not hold in real contacts. The 25 electron barriers that were calculated at 0.6 eV or less, with 1.5 eV or more for holes, were 0.5 eV too low on average. About a fifth of the library was added after this comparison: most of its magnets, ordered alloys and semimetals, every crystal of over 24 atoms, and those with Pr, Nd or a noble gas. Eleven electron barriers with those metals, seven of them Cr's, were then 0.77 eV off, or 0.43 without Cr on BN, which was 2.2 eV too low. Three more were stopped unfinished.", "properties": {"electron barrier": {"bar": "missed, with an error in a change of substrate of 0.63 eV, against a bar of 0.40 and 1.31 for predicting no change", "least_change_taken_as_resolved": "0.65 eV"}, "hole barrier": {"bar": "missed, with an error in a change of substrate of 0.80 eV, against a bar of 0.40 and 1.71 for predicting no change", "least_change_taken_as_resolved": "0.8 eV"}}, "failed": {"a barrier's change between two metals on one substrate": "an error of 0.44 eV, against a bar of 0.40 and 0.38 for predicting no change", "work of separation": "an error in a change of 1.04 J/m², against a bar of 0.45 and 0.54 for predicting no change"}}, "known_limit": "Against measurements of liquid metals on crystals with a gap, this method's works of separation did worse than predicting no change. They are those of ideal, clean faces, and can be many times the measured ones, above all on diamond, SiC and nitrides.", "warnings": ["Nothing tests how far the two crystals would react in time, or whether this interface could be grown. Other faces, endings or oxygen contents can give very different values."], "substrate": {"formula": "MoSe2", "space_group": "P6_3/mmc", "lattice_lengths_A": [3.31, 3.31, 13.126], "face": "(0001)", "cells_in_the_ending": 1, "outer_planes_before_relaxing": "Se, Mo at 1.7 Å", "on_the_relaxed_bare_face": "each element's outermost atom lies at a depth of 0.0 Å for Se and 1.7 Å for Mo", "hse06_gap_eV": 1.4, "r2scan_rvv10_gap_without_spin_orbit_coupling_eV": 1.0, "spin_orbit_coupling_included": true, "bare_ionisation_energy_eV": 5.4, "bare_electron_affinity_eV": 4.0}, "film": {"formula": "MgAg", "space_group": "Pm-3m", "lattice_lengths_A": [3.286, 3.286, 3.286], "face": "(110)", "cells_in_the_ending": 1, "outer_planes_before_relaxing": "MgAg, MgAg at 2.3 Å", "on_the_relaxed_bare_face": "each element's outermost atom lies at a depth of 0.0 Å for Mg and 0.2 Å for Ag", "note": "The lattice lengths are the unstrained crystal's, and the bare levels the strained film's.", "bare_work_function_eV": 4.07}, "fit": "6 cells of MgAg(110) on 10 of MoSe₂(0001), with [1-11] along [1-100], in 94.9 Å² and 180 atoms; the film is strained by +2.8% and +0.7% in the plane and −1.1% along its normal", "values": {"electron_barrier_eV": 0.44, "hole_barrier_eV": 0.96, "work_of_separation_J_per_m2": 0.67, "shortest_distance_across_A": 2.75, "interface_dipole_eV": -0.38}, "standard_errors": {}, "definitions": {"electron_barrier_eV": "The substrate's conduction edge less the Fermi level.", "hole_barrier_eV": "The Fermi level less the substrate's valence edge.", "work_of_separation_J_per_m2": "The energy to part the interface into two relaxed slabs, with the film still strained.", "shortest_distance_across_A": "The shortest distance between an atom of the substrate and one of the film.", "interface_dipole_eV": "How far joining raises the film's levels against the substrate's, from where a common vacuum level puts them."}, "search": ["the learned potential PET-MAD, with D3's dispersion, relaxed 32 placings, and has a work of separation of 0.93 J/m² for this one", "MoSe₂ ends, before relaxing and in one cell of its face, in Se, Mo at 1.7 Å", "MgAg ends, before relaxing and in one cell of its face, in MgAg, MgAg at 2.3 Å"], "other_endings": [], "bonding": "shortest distance across 2.75 Å (Mg–Se, the film's atom first); contacts within 1.17 times their covalent radii and 0.7 Å of both atoms' shortest: Mg–Se 6.3 per nm² at 2.75–3.04 Å, Ag–Se 4.2 per nm² at 2.85–2.99 Å", "structure": {"cell_A": [[0.0, 5.733, 0.0], [-16.55, 0.0, 0.0], [0.0, 0.0, 48.0]], "symbols": "Se Mo Se Se Mo Se Se Mo Se Se Mo Se Se Mo Se Se Mo Se Se Mo Se Se Mo Se Se Mo Se Se Mo Se Se Mo Se Se Mo Se Se Mo Se Se Mo Se Se Mo Se Se Mo Se Se Mo Se Se Mo Se Se Mo Se Se Mo Se Se Mo Se Se Mo Se Se Mo Se Se Mo Se Se Mo Se Se Mo Se Se Mo Se Se Mo Se Se Mo Se Se Mo Se Se Mo Se Se Mo Se Se Mo Se Se Mo Se Se Mo Se Se Mo Se Se Mo Se Se Mo Se Se Mo Se Se Mo Se Mg Ag Mg Ag Mg Ag Mg Ag Mg Ag Mg Ag Mg Ag Mg Ag Mg Ag Mg Ag Mg Ag Mg Ag Mg Ag Mg Ag Mg Ag Mg Ag Mg Ag Mg Ag Mg Ag Mg Ag Mg Ag Mg Ag Mg Ag Mg Ag Mg Ag Mg Ag Mg Ag Mg Ag Mg Ag Mg Ag", "substrate_atoms": 120, "positions_from_the_learned_potential_A": [[-11.58, 0.96, 6.61], [-13.24, 1.91, 8.27], [-11.58, 0.95, 9.91], [-13.24, 1.91, 13.2], [-11.58, 0.96, 14.86], [-13.24, 1.91, 16.52], [-11.58, 0.96, 19.76], [-13.24, 1.91, 21.42], [-11.58, 0.96, 23.08], [-13.22, 1.91, 26.32], [-11.57, 0.96, 28.0], [-13.24, 1.93, 29.61], [-13.24, 3.82, 6.61], [-14.89, 4.78, 8.27], [-13.24, 3.82, 9.91], [-14.89, 4.78, 13.2], [-13.24, 3.82, 14.86], [-14.89, 4.78, 16.52], [-13.24, 3.82, 19.76], [-14.89, 4.78, 21.42], [-13.24, 3.82, 23.08], [-14.89, 4.78, 26.31], [-13.23, 3.83, 27.97], [-14.89, 4.78, 29.59], [-8.27, 0.96, 6.61], [-9.93, 1.91, 8.27], [-8.27, 0.95, 9.91], [-9.93, 1.91, 13.2], [-8.27, 0.96, 14.86], [-9.93, 1.91, 16.52], [-8.27, 0.96, 19.76], [-9.93, 1.91, 21.42], [-8.27, 0.96, 23.08], [-9.91, 1.93, 26.35], [-8.27, 0.98, 28.03], [-9.94, 1.92, 29.68], [-9.93, 3.82, 6.61], [-11.58, 4.78, 8.27], [-9.93, 3.82, 9.91], [-11.58, 4.78, 13.2], [-9.93, 3.82, 14.86], [-11.58, 4.78, 16.52], [-9.93, 3.82, 19.76], [-11.58, 4.78, 21.42], [-9.93, 3.82, 23.08], [-11.56, 4.79, 26.33], [-9.94, 3.83, 28.02], [-11.61, 4.79, 29.65], [-4.96, 0.96, 6.61], [-6.62, 1.91, 8.27], [-4.96, 0.95, 9.91], [-6.62, 1.91, 13.2], [-4.96, 0.96, 14.86], [-6.62, 1.91, 16.52], [-4.96, 0.96, 19.76], [-6.62, 1.91, 21.42], [-4.96, 0.96, 23.08], [-6.63, 1.93, 26.36], [-4.98, 0.96, 28.02], [-6.61, 1.91, 29.69], [-6.62, 3.82, 6.61], [-8.27, 4.78, 8.27], [-6.62, 3.82, 9.91], [-8.27, 4.78, 13.2], [-6.62, 3.82, 14.86], [-8.27, 4.78, 16.52], [-6.62, 3.82, 19.76], [-8.27, 4.78, 21.42], [-6.62, 3.82, 23.08], [-8.27, 4.79, 26.37], [-6.61, 3.83, 28.03], [-8.29, 4.79, 29.68], [-1.65, 0.96, 6.61], [-3.31, 1.91, 8.27], [-1.65, 0.95, 9.91], [-3.31, 1.91, 13.2], [-1.66, 0.96, 14.86], [-3.31, 1.91, 16.52], [-1.66, 0.96, 19.76], [-3.31, 1.91, 21.42], [-1.66, 0.96, 23.08], [-3.33, 1.93, 26.34], [-1.64, 0.98, 27.98], [-3.3, 1.93, 29.61], [-3.31, 3.82, 6.61], [-4.96, 4.78, 8.27], [-3.31, 3.82, 9.91], [-4.96, 4.78, 13.2], [-3.31, 3.82, 14.86], [-4.96, 4.78, 16.52], [-3.31, 3.82, 19.76], [-4.96, 4.78, 21.42], [-3.31, 3.82, 23.08], [-4.98, 4.79, 26.35], [-3.31, 3.84, 28.0], [-4.94, 4.79, 29.68], [-14.89, 0.96, 6.61], [-16.55, 1.91, 8.27], [-14.89, 0.95, 9.91], [0.0, 1.91, 13.2], [-14.89, 0.96, 14.86], [0.0, 1.91, 16.52], [-14.89, 0.96, 19.76], [0.0, 1.91, 21.42], [-14.89, 0.96, 23.08], [-16.55, 1.92, 26.3], [-14.9, 0.97, 27.97], [-16.54, 1.92, 29.64], [-16.55, 3.82, 6.61], [-1.65, 4.78, 8.27], [-16.55, 3.82, 9.91], [-1.66, 4.78, 13.2], [0.0, 3.82, 14.86], [-1.66, 4.78, 16.52], [0.0, 3.82, 19.76], [-1.66, 4.78, 21.42], [0.0, 3.82, 23.08], [-1.66, 4.79, 26.32], [-16.55, 3.82, 27.97], [-1.63, 4.79, 29.61], [-6.8, 3.98, 41.39], [-6.79, 1.11, 41.2], [-5.42, 0.15, 39.02], [-8.18, 4.93, 39.08], [-6.8, 3.97, 36.78], [-6.8, 1.11, 36.78], [-5.43, 0.18, 34.58], [-8.17, 4.93, 34.42], [-6.84, 3.99, 32.14], [-6.77, 1.15, 32.4], [-9.55, 0.15, 41.39], [-9.55, 3.02, 41.2], [-8.18, 2.06, 39.02], [-10.94, 1.11, 39.08], [-9.56, 0.15, 36.78], [-9.56, 3.02, 36.78], [-8.18, 2.05, 34.56], [-10.93, 1.06, 34.43], [-9.51, 0.14, 32.15], [-9.59, 2.97, 32.42], [-15.07, 3.98, 41.39], [-15.07, 1.11, 41.2], [-13.69, 0.15, 39.02], [-16.45, 4.93, 39.08], [-15.07, 3.97, 36.78], [-15.07, 1.11, 36.78], [-13.68, 0.14, 34.52], [-16.47, 4.93, 34.44], [-15.02, 4.04, 32.23], [-15.18, 1.16, 32.45], [-12.31, 2.06, 41.39], [-12.31, 4.93, 41.2], [-10.94, 3.97, 39.02], [-13.7, 3.02, 39.08], [-12.31, 2.06, 36.78], [-12.31, 4.93, 36.78], [-10.93, 3.94, 34.58], [-13.69, 3.02, 34.45], [-12.36, 2.0, 32.22], [-12.2, 4.86, 32.39], [-1.28, 0.15, 41.39], [-1.28, 3.02, 41.2], [-16.45, 2.06, 39.02], [-2.66, 1.11, 39.08], [-1.28, 0.15, 36.78], [-1.28, 3.02, 36.78], [-16.46, 2.07, 34.61], [-2.65, 1.07, 34.44], [-1.34, 0.06, 32.19], [-1.2, 2.94, 32.42], [-4.04, 2.06, 41.39], [-4.04, 4.93, 41.2], [-2.66, 3.97, 39.02], [-5.42, 3.02, 39.08], [-4.04, 2.06, 36.78], [-4.04, 4.93, 36.78], [-2.68, 3.95, 34.52], [-5.46, 3.05, 34.43], [-4.0, 2.1, 32.25], [-4.16, 4.97, 32.4]], "relaxed_positions_A": [[-11.58, 0.96, 6.61], [-13.24, 1.91, 8.27], [-11.58, 0.95, 9.91], [-13.24, 1.91, 13.2], [-11.58, 0.96, 14.86], [-13.24, 1.91, 16.52], [-11.58, 0.96, 19.76], [-13.24, 1.91, 21.42], [-11.58, 0.96, 23.08], [-13.23, 1.91, 26.29], [-11.56, 0.95, 27.94], [-13.22, 1.92, 29.6], [-13.24, 3.82, 6.61], [-14.89, 4.78, 8.27], [-13.24, 3.82, 9.91], [-14.89, 4.78, 13.2], [-13.24, 3.82, 14.86], [-14.89, 4.78, 16.52], [-13.24, 3.82, 19.76], [-14.89, 4.78, 21.42], [-13.24, 3.82, 23.08], [-14.89, 4.79, 26.29], [-13.22, 3.83, 27.93], [-14.89, 4.77, 29.6], [-8.27, 0.96, 6.61], [-9.93, 1.91, 8.27], [-8.27, 0.95, 9.91], [-9.93, 1.91, 13.2], [-8.27, 0.96, 14.86], [-9.93, 1.91, 16.52], [-8.27, 0.96, 19.76], [-9.93, 1.91, 21.42], [-8.27, 0.96, 23.08], [-9.91, 1.93, 26.3], [-8.26, 0.98, 27.96], [-9.93, 1.92, 29.64], [-9.93, 3.82, 6.61], [-11.58, 4.78, 8.27], [-9.93, 3.82, 9.91], [-11.58, 4.78, 13.2], [-9.93, 3.82, 14.86], [-11.58, 4.78, 16.52], [-9.93, 3.82, 19.76], [-11.58, 4.78, 21.42], [-9.93, 3.82, 23.08], [-11.57, 4.78, 26.28], [-9.94, 3.83, 27.96], [-11.6, 4.79, 29.62], [-4.96, 0.96, 6.61], [-6.62, 1.91, 8.27], [-4.96, 0.95, 9.91], [-6.62, 1.91, 13.2], [-4.96, 0.96, 14.86], [-6.62, 1.91, 16.52], [-4.96, 0.96, 19.76], [-6.62, 1.91, 21.42], [-4.96, 0.96, 23.08], [-6.62, 1.93, 26.3], [-4.97, 0.96, 27.95], [-6.61, 1.91, 29.64], [-6.62, 3.82, 6.61], [-8.27, 4.78, 8.27], [-6.62, 3.82, 9.91], [-8.27, 4.78, 13.2], [-6.62, 3.82, 14.86], [-8.27, 4.78, 16.52], [-6.62, 3.82, 19.76], [-8.27, 4.78, 21.42], [-6.62, 3.82, 23.08], [-8.26, 4.79, 26.32], [-6.6, 3.83, 27.97], [-8.29, 4.8, 29.65], [-1.65, 0.96, 6.61], [-3.31, 1.91, 8.27], [-1.65, 0.95, 9.91], [-3.31, 1.91, 13.2], [-1.66, 0.96, 14.86], [-3.31, 1.91, 16.52], [-1.66, 0.96, 19.76], [-3.31, 1.91, 21.42], [-1.66, 0.96, 23.08], [-3.31, 1.93, 26.3], [-1.63, 0.98, 27.94], [-3.31, 1.93, 29.61], [-3.31, 3.82, 6.61], [-4.96, 4.78, 8.27], [-3.31, 3.82, 9.91], [-4.96, 4.78, 13.2], [-3.31, 3.82, 14.86], [-4.96, 4.78, 16.52], [-3.31, 3.82, 19.76], [-4.96, 4.78, 21.42], [-3.31, 3.82, 23.08], [-4.97, 4.79, 26.3], [-3.31, 3.85, 27.95], [-4.94, 4.8, 29.64], [-14.89, 0.96, 6.61], [-16.55, 1.91, 8.27], [-14.89, 0.95, 9.91], [0.0, 1.91, 13.2], [-14.89, 0.96, 14.86], [0.0, 1.91, 16.52], [-14.89, 0.96, 19.76], [0.0, 1.91, 21.42], [-14.89, 0.96, 23.08], [-16.54, 1.92, 26.27], [-14.9, 0.97, 27.94], [-16.54, 1.92, 29.63], [-16.55, 3.82, 6.61], [-1.65, 4.78, 8.27], [-16.55, 3.82, 9.91], [-1.66, 4.78, 13.2], [0.0, 3.82, 14.86], [-1.66, 4.78, 16.52], [0.0, 3.82, 19.76], [-1.66, 4.78, 21.42], [0.0, 3.82, 23.08], [-1.65, 4.79, 26.29], [-16.54, 3.82, 27.94], [-1.64, 4.79, 29.61], [-6.8, 3.97, 41.44], [-6.8, 1.1, 41.25], [-5.43, 0.14, 39.07], [-8.19, 4.92, 39.14], [-6.81, 3.96, 36.83], [-6.81, 1.1, 36.83], [-5.42, 0.17, 34.62], [-8.18, 4.92, 34.52], [-6.87, 3.97, 32.2], [-6.75, 1.13, 32.41], [-9.56, 0.15, 41.44], [-9.56, 3.01, 41.25], [-8.18, 2.05, 39.07], [-10.94, 1.1, 39.14], [-9.56, 0.14, 36.83], [-9.56, 3.01, 36.83], [-8.19, 2.05, 34.59], [-10.94, 1.06, 34.49], [-9.51, 0.12, 32.21], [-9.62, 2.95, 32.42], [-15.08, 3.97, 41.44], [-15.08, 1.1, 41.25], [-13.7, 0.14, 39.07], [-16.46, 4.92, 39.14], [-15.08, 3.96, 36.83], [-15.08, 1.1, 36.83], [-13.69, 0.15, 34.56], [-16.48, 4.92, 34.5], [-15.02, 4.07, 32.26], [-15.22, 1.19, 32.45], [-12.32, 2.06, 41.44], [-12.32, 4.93, 41.25], [-10.94, 3.96, 39.07], [-13.7, 3.01, 39.14], [-12.32, 2.05, 36.83], [-12.32, 4.92, 36.83], [-10.94, 3.94, 34.62], [-13.7, 3.03, 34.51], [-12.4, 2.0, 32.25], [-12.2, 4.87, 32.4], [-1.29, 0.15, 41.44], [-1.28, 3.01, 41.25], [-16.46, 2.05, 39.07], [-2.67, 1.1, 39.14], [-1.29, 0.14, 36.83], [-1.29, 3.01, 36.83], [-16.46, 2.07, 34.67], [-2.63, 1.07, 34.52], [-1.37, 0.03, 32.23], [-1.2, 2.92, 32.44], [-4.05, 2.06, 41.44], [-4.04, 4.93, 41.25], [-2.67, 3.96, 39.07], [-5.43, 3.01, 39.14], [-4.05, 2.05, 36.83], [-4.05, 4.92, 36.83], [-2.69, 3.95, 34.57], [-5.46, 3.04, 34.48], [-3.98, 2.08, 32.27], [-4.16, 4.94, 32.41]], "largest_force_eV_per_A": 0.012}, "run_times": ["structure search with the learned potential PET-MAD and D3 (180 atoms): 174 s on 16 vCPUs (AMD EPYC).", "r²SCAN+rVV10 potentials and edges of a bulk crystal in our DFT code (6 atoms): 5 s on 16 vCPUs (AMD EPYC).", "HSE06 band edges of a bulk crystal in our DFT code (6 atoms): 9 s on 16 vCPUs (AMD EPYC).", "r²SCAN+rVV10 relaxation of a slab in our DFT code, 3 runs (60 to 180 atoms): 56 to 1,314 s each on 16 vCPUs (Intel Xeon).", "r²SCAN+rVV10 single point of a slab in our DFT code, 3 runs (60 to 180 atoms): 64 to 851 s each on 16 vCPUs (Intel Xeon)."]}